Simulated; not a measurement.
{"property": "segregation of a dopant, solute or vacancy to a planar fault", "host": "InAs", "host_structure": "zinc-blende", "fault": "intrinsic stacking fault on (1 1 1)", "guest": "Se on a site of As, at a charge of +1", "series": ["Guests on sites of As at the intrinsic stacking fault on (1 1 1) in zinc-blende InAs"], "definition": "A segregation energy is that of the cell with the guest at a site, less that with it at the reference, 13.7 Å from the fault's middle. A negative one means that the fault binds the guest. The cell has a uniform background of opposite charge, and no free carriers. The record is for this charge alone, which needn't be the stable one. The fault is polar: in r²SCAN an electron's potential energy steps by +0.029 eV across it, as the height rises towards the cation face. So a positive guest lies 0.029 eV higher anywhere below the fault, until free carriers screen the step. Its energies are shifted to count from the crystal on the other side, with the repeated cell's own field taken out. Every method takes r²SCAN's step, so they agree more than they otherwise would. ", "method": "r²SCAN in VASP 6.6.1, with plane waves and PAW, in a fixed periodic cell of 192 sites, in which the faults lie 28 Å apart and the guest 15.0 Å from its images. The learned potential PET-MAD, which knows no charge, relaxed 20 starts, with the guest or its neighbours pushed off each site. r²SCAN relaxed every atom, from each ideal site, shaken and without symmetry. It took the PAW files As, In and Se, and our own optimiser moved the atoms. Any Bader charges are critic2's, on VASP's grid, and any moments are within the PAW spheres. The plane waves had a cutoff of 350 eV, with Gaussian smearing of 0.01 eV, and energies are taken to zero width. The k-mesh was 2×2×1, shifted off Γ. Each final structure was run with and without spin, unless it had closed shells and a gap of over 0.4 eV, and the lower state kept. HSE06 and PBEsol repeated the main sites as single points on r²SCAN's structures, at 350 and 350 eV. The structures were scaled by 0.999 for PBEsol, which brings the pure host to that functional's own volume. HSE06 began from r²SCAN's spin, at the one k-point (¼, ¼, ¼) and with a coarser grid for the orbitals, and its energies add r²SCAN's change from those to its own mesh and grid. There is no spin–orbit coupling, and no vibration or temperature. Neighbours are listed out to 3.24 Å, or to 1.22 times the nearest one's distance if that is more. The clean fault's and the perfect crystal's values are from smaller cells, with their own meshes and cutoffs. VASP's warning BRMIX is harmless where it comes from starting a charged cell with neutral atoms' densities.", "known_errors": "No segregation energy has been checked against a measurement. Wider or longer cells moved ten guests' energies by 0.003 eV (3%) on average, and at most by 0.019. A search with about three times the starts, and harder shakes, changed one of 32 cases drawn at random by over 0.01 eV: an interstitial H, by 0.08. None of those guests had a lone pair. Any checks and tests that are quoted were made in another program, our DFT code, on like cells. On 33 cases in semiconductors, the two programs' segregation energies differed on average by 0.005 eV (2%) in r²SCAN and 0.004 (2%) in HSE06, and at most by 0.04 of 1.5 eV.", "segregation_energy_on_the_site_nearest_the_fault's_middle_eV": {"r2SCAN": -0.001, "HSE06": 0.001, "PBEsol": 0.0}, "agreement": "Every method is within 0.01 of zero.", "lowest_site_near_the_fault": {"height_ang": 3.11, "segregation_energy_eV": {"r2SCAN": -0.008, "HSE06": -0.009, "PBEsol": -0.007}}, "sites": [{"height_ang": -0.44, "segregation_energy_eV": {"r2SCAN": -0.001, "HSE06": 0.001, "PBEsol": 0.0}, "r2SCAN": {"without_the_guest": {"stacking": "hexagonal", "neighbours_ang": "3 In at 2.656, 1 In at 2.663"}, "neighbours_ang": "3 In at 2.771, 1 In at 2.776", "move_off_the_site_ang": 0.0, "bader_charge_e": -0.8, "gap_on_a_mesh_that_misses_the_band_edges_eV": 1.25}}, {"height_ang": 3.11, "segregation_energy_eV": {"r2SCAN": -0.008, "HSE06": -0.009, "PBEsol": -0.007}, "r2SCAN": {"without_the_guest": {"stacking": "hexagonal", "neighbours_ang": "3 In at 2.654, 1 In at 2.662"}, "neighbours_ang": "3 In at 2.769, 1 In at 2.773", "move_off_the_site_ang": 0.0, "bader_charge_e": -0.8, "gap_on_a_mesh_that_misses_the_band_edges_eV": 1.25}}, {"height_ang": -3.99, "segregation_energy_eV": {"r2SCAN": 0.024}, "r2SCAN": {"without_the_guest": {"stacking": "cubic", "neighbours_ang": "4 In at 2.656"}, "neighbours_ang": "4 In at 2.770", "move_off_the_site_ang": 0.0, "bader_charge_e": -0.8, "gap_on_a_mesh_that_misses_the_band_edges_eV": 1.21}}, {"height_ang": -11.07, "segregation_energy_eV": {"r2SCAN": 0.029}, "r2SCAN": {"without_the_guest": {"stacking": "cubic", "neighbours_ang": "4 In at 2.654"}, "neighbours_ang": "4 In at 2.768", "move_off_the_site_ang": 0.0, "bader_charge_e": -0.8, "gap_on_a_mesh_that_misses_the_band_edges_eV": 1.16}}, {"height_ang": 13.72, "role": "the reference", "stands_at_eV": 0.0, "r2SCAN": {"without_the_guest": {"stacking": "cubic", "neighbours_ang": "4 In at 2.654"}, "neighbours_ang": "4 In at 2.769", "move_off_the_site_ang": 0.0, "bader_charge_e": -0.8, "gap_on_a_mesh_that_misses_the_band_edges_eV": 1.16}}], "clean_fault_r2SCAN": {"energy_mJ_per_m2": 27.8, "expansion_along_the_normal_ang": 0.015, "volume_for_each_site_ang3": 28.82}, "perfect_crystal_r2SCAN": {"space_group": "F-43m (216)", "unstrained_cell_to_which_the_indices_refer": {"a_ang": 6.131, "b_ang": 6.131, "c_ang": 6.131, "alpha": 90.0, "beta": 90.0, "gamma": 90.0}, "bulk_modulus_at_fixed_shape_and_sites_GPa": 59, "unstrained_gap_on_its_own_denser_mesh_eV": 0.04}, "structures_r2SCAN": {"about": "The atoms are those nearest the guest, in Å from it, with z along the fault's normal.", "cell_ang": [[13.006, -7.509, 0.0], [0.0, 15.018, 0.0], [0.0, 0.0, 28.333]], "at_a_height_of_-0.44_ang": ["Se 0.000 0.000 0.000", "In 2.261 1.306 0.925", "In 0.000 -2.612 0.925", "In -2.262 1.306 0.924", "In 0.002 0.001 -2.776", "As 2.154 3.769 -0.011", "As 4.341 -0.019 -0.011", "As -2.187 -3.750 -0.012", "As 2.187 -3.750 -0.011", "As -4.341 -0.019 -0.012", "As -2.154 3.769 -0.012", "As 0.002 -2.521 -3.543", "As -2.183 1.262 -3.543", "As 2.186 1.262 -3.543", "As 2.164 1.249 3.564", "As -2.165 1.249 3.563", "As -0.001 -2.501 3.564", "In 0.000 -0.001 4.449"], "at_the_reference": ["Se 0.000 0.000 0.000", "In 0.001 0.000 -2.767", "In 2.259 -1.304 0.924", "In -2.261 -1.306 0.925", "In 0.001 2.611 0.925", "As -2.156 -1.245 3.556", "As 0.000 2.489 3.556", "As 2.185 3.751 -0.013", "As 2.156 -1.245 3.556", "As 4.341 0.016 -0.012", "As 0.000 -2.521 -3.535", "As -2.156 -3.768 -0.013", "As 2.157 -3.767 -0.012", "As -2.183 1.260 -3.534", "As -4.341 0.016 -0.013", "As -2.184 3.751 -0.012", "As 2.183 1.260 -3.536"]}, "run_times": ["r²SCAN relaxation of the perfect crystal, in VASP (2 atoms): 139 s on 16 vCPUs (AMD EPYC).", "r²SCAN relaxation of a fault, with single points of it and of the perfect crystal, in VASP, 2 runs (16 to 28 atoms): 176 to 426 s each on 32 vCPUs (AMD EPYC).", "a search of a guest's sites and forms on the learned potential PET-MAD (192 atoms): 55 s on 16 vCPUs (Intel Xeon).", "r²SCAN runs of the wide cell without a guest, in VASP, 2 runs (192 atoms): 971 to 2,440 s each on 32 vCPUs (AMD EPYC).", "r²SCAN relaxation and single point of a guest at one site, in VASP, 5 runs (192 atoms): 1,614 to 2,677 s each on 32 vCPUs (AMD EPYC).", "HSE06 single points on r²SCAN's structures, in VASP, 3 runs (192 atoms): 2,933 to 3,576 s each on 32 vCPUs (AMD EPYC).", "PBEsol search for the perfect crystal's volume, in VASP (2 atoms): 15 s on 16 vCPUs (AMD EPYC).", "PBEsol single points on r²SCAN's structures, in VASP, 3 runs (192 atoms): 278 to 344 s each on 32 vCPUs (AMD EPYC, Intel Xeon)."]}